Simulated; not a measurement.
{"subject": "Segregation of S to the Σ7 (111) twist boundary of Cu (fcc)", "series": ["Guests at the Σ7 (111) twist boundary of Cu (fcc), in which the guest changes", "S at the grain boundaries of Cu (fcc), in which the boundary changes", "S at the Σ7 (111) twist boundary of fcc metals, in which the host changes"], "method": "Plane-wave PAW r²SCAN, at a cutoff of 450 eV, with no spin–orbit coupling, zero-point energy or entropy. The periodic cell has 273 sites and one guest for every 1.16 nm² of the boundary, 11.6 Å from its images. Its size is fixed, and its second boundary, whose atoms are held, is 14.6 Å away. The learned potential PET-MAD proposed forms at the boundary from 104 starts. r²SCAN relaxed 8 of those forms, mostly the likeliest to be lowest. The perfect crystal, in a cell of 108 sites, was searched likewise. The starts had the guest both on sites and in holes, and an atom that it replaces goes to the perfect crystal. The boundary has more symmetry than the whole cell, so some of the forms that were relaxed may be near copies. Only the lowest of any that match is listed. A guest beside a vacancy wasn't tried, and a large one may lie lower there. Relaxations ran to 0.015 eV/Å, looser than the program's default, on 4 k-points with a Gaussian smearing of 0.25 eV. Each energy is a single point on 20 k-points, at a smearing of 0.15 eV, with a search for lower electronic states, extrapolated to no smearing. In those the program solves a few k-points and interpolates to the rest, which isn't its default, and the search's trials take a coarser mesh. The other cells' meshes are about as dense. The other methods are such single points on r²SCAN's lowest structures, scaled to their own volume of Cu: PBEsol (360 eV, lengths × 0.9964) and RPBE (360 eV, lengths × 1.0269). Neighbours are an element's atoms up to 1.25 times as far as its nearest. A segregation energy is a form's energy less that of the guest's lowest form in the perfect crystal, so a negative one means that the boundary binds it. Whether the guest would dissolve or precipitate isn't tested.", "known_errors": "In our tests on 14 cases in metals, twice the area moved the lowest segregation energy by 0.04 eV on average (6% of the mean size, and at most 0.20 eV), and the change in the work of separation by 0.05 eV on average (5% of the mean size, and at most 0.39 eV). Harder searches on other potentials found a form over 0.05 eV lower, in the bulk or at the boundary, in none of 40 random cases, and on the faces in 1 of 40.", "lab_check": "This sort missed its lab check, of segregation energies in metals. Differences between guests' enthalpies in one metal were off by 0.43 eV, or 139% of their measured size. The median of three of our higher-energy boundaries stood for a polycrystal. Ours is the lowest site's energy at 0 K, while a measurement is made hot, and averages over many sites.", "clean_boundary": {"method": "r²SCAN", "crystal": "fcc", "sigma": 7, "disorientation_deg": 38.21, "energy_J_m2": 0.41, "excess_volume_A": 0.11, "work_of_separation_J_m2": 2.73, "roomiest_hole_radius_A": 1.83, "roomiest_hole_radius_in_the_bulk_A": 1.79, "repeat_in_coincidence_cells": 1, "found_by": "A search of 3,445 trials on interatomic potentials, ranked by the learned PET-MAD, varied the grains' slide, the boundary's number of atoms and its repeat, at the crystal's composition. r²SCAN relaxed the lowest candidates, and this is the lowest of those that ended soundly, or the simplest that ties with it. Another form lies within 3% of its energy."}, "in_the_perfect_crystal": [{"form": "in place of Cu", "r²SCAN": {"site_without_the_guest": {"neighbours": "12 Cu at a mean 2.53 Å", "Voronoi_volume_A3": 11.4}, "guest_to_neighbours_A": {"Cu": [2.55, 2.55, 2.55, 2.56, 2.56, 2.56, 2.56, 2.56, 2.57, 2.57, 2.57, 2.57]}, "guest_Voronoi_volume_A3": 11.9, "largest_move_of_the_host_A": 0.04, "guest_Bader_charge_e": -0.75}}, {"form": "interstitial", "r²SCAN": {"nearest_site_of_the_clean_cell_A": 1.5, "guest_to_neighbours_A": {"Cu": [2.08, 2.12, 2.13, 2.14, 2.16, 2.23]}, "guest_Voronoi_volume_A3": 9.6, "largest_move_of_the_host_A": 0.58, "guest_Bader_charge_e": -0.8, "above_the_lowest_eV": 1.96}}], "at_the_boundary": [{"form": "in place of Cu, 1.1 Å from the plane (the roomiest site)", "r²SCAN": {"site_without_the_guest": {"neighbours": "10 Cu at a mean 2.51 Å", "Voronoi_volume_A3": 11.9}, "guest_to_neighbours_A": {"Cu": [2.34, 2.37, 2.42, 2.42, 2.48, 2.52, 2.56, 2.58, 2.68, 2.7]}, "guest_Voronoi_volume_A3": 11.9, "largest_move_of_the_host_A": 0.18, "guest_Bader_charge_e": -0.76, "segregation_energy_eV": -0.53}}, {"form": "in place of Cu, 1.1 Å from the plane", "r²SCAN": {"site_without_the_guest": {"neighbours": "11 Cu at a mean 2.54 Å", "Voronoi_volume_A3": 11.8}, "guest_to_neighbours_A": {"Cu": [2.34, 2.39, 2.43, 2.45, 2.45, 2.5, 2.56, 2.57, 2.68, 2.75]}, "guest_Voronoi_volume_A3": 11.9, "largest_move_of_the_host_A": 0.17, "guest_Bader_charge_e": -0.76, "segregation_energy_eV": -0.47}}, {"form": "in place of Cu, 3.1 Å from the plane (the tightest site)", "r²SCAN": {"site_without_the_guest": {"neighbours": "12 Cu at a mean 2.53 Å", "Voronoi_volume_A3": 11.4}, "guest_to_neighbours_A": {"Cu": [2.46, 2.47, 2.48, 2.54, 2.55, 2.56, 2.56, 2.56, 2.57, 2.67, 2.68, 2.68]}, "guest_Voronoi_volume_A3": 11.9, "largest_move_of_the_host_A": 0.06, "guest_Bader_charge_e": -0.75, "segregation_energy_eV": -0.02}}], "lowest_form": {"segregation_energy_eV": {"r²SCAN": -0.53, "PBEsol": -0.49, "RPBE": -0.44}, "agreement": "The methods agree on the sign. In r²SCAN, PBEsol and RPBE the boundary binds the guest. They span 0.09 eV, or 17% of the largest."}, "cohesion": {"method": "The cell is parted at the weakest cut that was found for the clean boundary (others may be as weak) by 13 Å of vacuum, with a dipole correction, and relaxed. The change in the work of separation is the guest's energy on the faces less that in its lowest form at the boundary (Rice and Wang's measure), so a positive one strengthens it and a negative one embrittles it. This is ideal brittle parting, with no plasticity, and it matters only as far as the guest gathers there. r²SCAN relaxed 3 of the potential's forms on the faces.", "lab_check": "This sort passed its lab check, of the sign of a guest's effect on cohesion in metals. Most of those measurements are loose, and the size of the change is unchecked.", "with_the_guest_in_its_lowest_form_on_or_just_under_either_face": {"form": "added, 1.6 Å beyond the outermost plane of a face", "r²SCAN": {"guest_to_neighbours_A": {"Cu": [2.21, 2.21, 2.21]}, "largest_move_of_the_host_A": 0.12, "guest_Bader_charge_e": -0.65, "change_in_work_function_eV": 0.18, "segregation_energy_eV": -2.22}, "change_in_work_of_separation_eV_per_guest": {"r²SCAN": -1.69, "PBEsol": -1.47, "RPBE": -1.56}, "at_this_coverage": {"r²SCAN": {"J_m2": -0.23, "percent_of_the_clean_work": -8.5}}, "agreement": "The methods agree on the sign. In r²SCAN, PBEsol and RPBE it lowers the work of separation of the boundary. They span 0.22 eV, or 13% of the largest."}, "with_the_guest_left_where_that_cut_finds_it": {"form": "in place of Cu, 0.3 Å beyond the outermost plane of a face", "r²SCAN": {"site_without_the_guest": {"neighbours": "9 Cu at a mean 2.52 Å"}, "guest_off_that_site_A": 0.35, "guest_to_neighbours_A": {"Cu": [2.4, 2.41, 2.54, 2.54, 2.63, 2.73, 2.74, 2.82, 2.82]}, "largest_move_of_the_host_A": 0.06, "guest_Bader_charge_e": -0.77, "change_in_work_function_eV": -0.08, "segregation_energy_eV": -1.53}, "change_in_work_of_separation_eV_per_guest": {"r²SCAN": -1.0, "PBEsol": -0.87, "RPBE": -0.84}, "at_this_coverage": {"r²SCAN": {"J_m2": -0.14, "percent_of_the_clean_work": -5.0}}, "agreement": "The methods agree on the sign. In r²SCAN, PBEsol and RPBE it lowers the work of this parting, which isn't the easiest. They span 0.16 eV, or 16% of the largest."}}, "structure": {"about": "The lowest form at the boundary, relaxed in r²SCAN, in Å, from the guest outwards. The boundary is normal to z.", "cell": [[10.034, 5.793, 0.0], [-10.034, 5.793, 0.0], [0.919, 1.847, 27.057]], "atoms": "S 0.00 0.00 0.00; Cu 0.04 -0.39 2.31; Cu -0.93 1.07 -1.90; Cu 1.53 0.21 -1.86; Cu -0.42 -1.47 -1.88; Cu -0.47 2.42 0.25; Cu -2.41 0.70 0.22; Cu 1.98 1.60 0.27; Cu -1.83 -1.82 0.20; Cu 0.60 -2.61 0.23; Cu 2.53 -0.93 0.26; Cu 0.57 2.14 2.42; Cu -1.86 1.34 2.45; Cu 1.02 2.71 -1.87; Cu -2.83 -0.63 -1.87; Cu 2.48 0.45 2.39; Cu 1.99 -2.28 -1.87; Cu -2.41 -1.16 2.41; Cu 1.95 -2.07 2.36; Cu -0.49 -2.87 2.37; Cu -1.37 -0.33 -3.93; Cu 0.54 1.33 -3.92; Cu 1.02 -1.15 -3.92; Cu -3.29 1.88 -1.84; Cu -1.37 3.54 -1.86; Cu -2.77 3.26 0.22; Cu 3.40 1.88 -1.84; Cu 1.54 4.01 0.19; Cu -2.34 -3.11 -1.85; Cu -4.23 -0.91 0.23; Cu 0.06 -3.92 -1.85; Cu 3.89 -0.63 -1.86; Cu 4.33 0.71 0.19; Cu -1.37 -4.21 0.24; Cu 2.90 -3.39 0.22; Cu -0.43 0.99 4.43; Cu -1.40 3.74 2.35; Cu 1.47 -0.67 4.41; Cu 2.87 2.92 2.36; Cu -0.92 -1.48 4.41; Cu -1.85 2.17 -3.93; Cu -4.25 0.44 2.36; Cu -0.89 -2.81 -3.92; Cu 2.93 0.51 -3.92; Cu -0.87 4.89 0.23; Cu -4.72 1.60 0.24; Cu 4.30 -1.17 2.39; Cu 3.91 3.26 0.22; Cu -3.82 -3.38 0.22; Cu 1.96 1.81 4.46; Cu 0.99 -5.11 0.19; Cu -2.79 -3.71 2.37; Cu 4.91 -1.77 0.19; Cu -2.83 0.17 4.46; Cu 1.52 -4.48 2.40; Cu 0.96 4.65 2.39; Cu -3.84 2.92 2.36; Cu -3.76 0.51 -3.92; Cu 0.06 3.82 -3.93; Cu -3.28 -1.98 -3.93; Cu -5.18 0.23 -1.86; Cu 2.45 2.99 -3.93; Cu 0.55 5.17 -1.87; Cu 0.99 -3.14 4.44; Cu 1.49 -3.63 -3.93; Cu -4.72 -2.26 -1.86; Cu 3.41 -1.98 -3.93; Cu 4.88 1.31 2.40; Cu 0.03 3.48 4.45; Cu 4.36 -3.11 -1.85; Cu -4.75 -2.06 2.35; Cu -2.36 2.67 4.46; Cu 3.88 0.17 4.46; Cu 0.06 -0.03 -5.99; Cu -3.31 -2.33 4.44; Cu 3.38 -2.33 4.44; Cu -1.39 -3.98 4.45; Cu 5.78 1.05 -1.88; Cu -2.32 0.80 -5.99; Cu -0.41 2.45 -5.99; Cu -1.85 -1.69 -5.99; Cu -4.24 2.99 -3.93; Cu 1.97 1.63 -5.99; Cu 0.54 -2.51 -5.99; Cu 2.45 -0.85 -5.98; Cu -2.80 -4.46 -3.93; Cu 4.84 2.17 -3.93; Cu -0.41 -5.29 -3.93; Cu 1.00 0.70 6.51; Cu 5.32 -0.32 -3.93; Cu -6.62 -0.03 0.14; Cu 2.41 4.29 4.46; Cu -1.39 -0.12 6.51; Cu 6.28 -1.43 -1.88; Cu -4.74 1.81 4.45; Cu 4.34 2.65 4.44; Cu 0.52 -1.77 6.50; Cu 6.76 -0.02 0.14; Cu -5.20 -0.67 4.45; Cu -6.14 2.06 2.38; Cu -0.91 2.35 6.51; Cu -5.67 -1.14 -3.93; Cu -6.66 -0.43 2.45; Cu 6.72 -0.43 2.44; Cu 2.91 -0.95 6.50; Cu -1.87 -2.60 6.50; Cu -4.24 -0.86 -5.98; Cu -2.80 3.28 -5.99; Cu 1.47 3.18 6.52; Cu 1.50 4.11 -5.99; Cu -6.15 1.33 -3.93; Cu -1.37 -4.17 -5.99; Cu 5.76 -1.50 4.46; Cu 4.36 0.80 -5.98; Cu 2.93 -3.34 -5.99; Cu -3.30 1.53 6.52; Cu -7.09 -1.44 -1.87; Cu 3.39 1.53 6.51; Cu -3.78 -0.95 6.51; Cu 2.43 -3.43 6.51; Cu 6.26 0.99 4.46; Cu 0.04 -4.26 6.51; Cu -4.71 1.62 -5.99; Cu -0.89 4.94 -5.99; Cu -3.76 -3.34 -5.99; Cu 1.02 -4.99 -5.99; Cu 4.84 -1.68 -5.99; Cu -7.59 1.04 -1.88; Cu -0.43 4.84 6.52; Cu -2.83 4.02 6.52; Cu -0.89 1.10 -8.05; Cu -0.42 -1.39 -8.06; Cu 1.50 0.26 -8.05; Cu 5.30 -0.13 6.52; Cu 8.20 0.22 -1.87; Cu -7.12 0.99 4.46; Cu 4.82 -2.61 6.52; Cu -2.80 -0.56 -8.05; Cu 1.03 2.74 -8.05; Cu 3.86 4.01 6.51; Cu 1.98 -2.22 -8.05; Cu 0.04 -0.42 8.57; Cu -5.69 0.70 6.51; Cu 7.71 -1.14 -3.93; Cu 0.51 2.07 8.58; Cu -1.87 1.24 8.57; Cu -3.28 1.92 -8.06; Cu -2.32 -3.05 -8.05; Cu -1.37 3.58 -8.05; Cu 2.43 0.42 8.57; Cu -6.63 -0.03 -5.99; Cu 0.07 -3.87 -8.05; Cu -6.15 -2.51 -5.99; Cu 3.89 -0.56 -8.05; Cu 3.41 1.92 -8.06; Cu -8.06 -0.32 -3.93; Cu -2.35 -1.24 8.58; Cu 5.78 2.36 6.51; Cu 1.95 -2.06 8.57; Cu 6.75 -0.03 -5.99; Cu -0.44 -2.89 8.57; Cu 8.18 -0.67 4.45; Cu 9.13 0.44 2.36; Cu -1.39 3.73 8.57; Cu 2.91 2.90 8.58; Cu -5.19 0.26 -8.05; Cu -4.26 0.42 8.57; Cu -4.71 -2.21 -8.05; Cu 2.46 -4.70 -8.05; Cu 4.37 -3.05 -8.05; Cu 4.34 -1.24 8.58; Cu 1.00 4.55 8.58; Cu -3.78 2.90 8.58; Cu 4.82 1.24 8.57; Cu 5.80 1.10 -8.05; Cu -4.73 -2.06 8.58; Cu 7.69 0.70 6.52; Cu -1.37 -0.26 -10.10; Cu 0.54 1.38 -10.12; Cu 1.01 -1.10 -10.12; Cu 6.28 -1.39 -8.05; Cu -8.08 -0.13 6.52; Cu -9.51 0.17 4.45; Cu -1.84 2.23 -10.12; Cu 2.92 0.55 -10.10; Cu -0.88 -2.76 -10.13; Cu -0.44 0.94 10.63; Cu 1.47 -0.69 10.64; Cu -6.18 2.07 8.58; Cu -3.27 -1.93 -10.10; Cu -3.77 0.55 -10.10; Cu -0.91 -1.54 10.65; Cu 0.08 3.86 -10.10; Cu -7.10 -1.39 -8.06; Cu 1.51 -3.57 -10.12; Cu 3.42 -1.93 -10.10; Cu 2.46 3.03 -10.13; Cu -6.65 -0.42 8.58; Cu 6.73 -0.41 8.58; Cu 1.94 1.79 10.65; Cu -2.84 0.14 10.63; Cu 1.01 -3.17 10.63; Cu -2.33 2.62 10.63; Cu 0.05 3.45 10.65; Cu 3.85 0.14 10.63; Cu -2.80 -4.41 -10.12; Cu -0.42 -5.24 -10.10; Cu 7.21 2.08 8.58; Cu -3.30 -2.34 10.65; Cu 5.32 -0.26 -10.10; Cu 3.39 -2.34 10.65; Cu -1.41 -4.00 10.65; Cu 8.19 0.26 -8.05; Cu -5.68 -1.10 -10.12; Cu 2.44 4.25 10.65; Cu 4.35 2.62 10.63; Cu -4.75 1.79 10.65; Cu -5.22 -0.69 10.64; Cu -6.14 1.38 -10.12; Cu -5.18 -3.57 -10.12; Cu -1.87 5.10 10.64; Cu 5.81 -2.76 -10.13; Cu -8.56 1.25 8.57; Cu 0.51 5.93 10.63; Cu 0.05 0.04 -12.20; Cu 5.78 -1.54 10.65; Cu 6.25 0.95 10.63; Cu -1.80 -1.58 -12.15; Cu 2.46 -0.87 -12.13; Cu -2.39 0.89 -12.15; Cu -9.49 -0.56 -8.05; Cu -0.37 2.50 -12.20; Cu 1.95 1.65 -12.19; Cu 0.54 -2.47 -12.22; Cu 9.12 0.42 8.58; Cu -1.45 -0.19 12.67; Cu 7.70 -1.10 -10.12; Cu 0.98 0.65 12.73; Cu -7.13 0.95 10.63; Cu 0.57 -1.81 12.73; Cu -4.23 -0.87 -12.13; Cu -0.86 2.28 12.68; Cu 4.30 0.89 -12.15; Cu -8.06 -0.26 -10.10; Cu -1.39 -4.14 -12.19; Cu -2.80 3.33 -12.22; Cu 2.98 -3.29 -12.20; Cu 2.88 -0.95 12.72; Cu 0.96 -4.91 -12.15; Cu -1.87 -2.63 12.75; Cu -3.71 -3.29 -12.20; Cu -3.30 1.56 12.66; Cu -4.74 1.65 -12.19; Cu 4.89 -1.58 -12.15; Cu 3.39 1.56 12.66; Cu 1.48 3.16 12.75; Cu -3.81 -0.95 12.72; Cu 0.05 -4.23 12.66; Cu 2.48 -3.52 12.68; Cu -0.46 4.84 12.72; Cu -2.78 3.98 12.73; Cu 5.24 -0.19 12.67; Cu -6.64 0.04 -12.20; Cu 3.91 3.98 12.73; Cu -6.15 -2.47 -12.22; Cu 6.74 0.04 -12.20; Cu -5.71 0.65 12.73; Cu 1.89 5.60 12.67; Cu -5.21 3.16 12.75; Cu 5.83 2.28 12.68; Cu 7.67 0.65 12.73; Cu -8.49 -1.58 -12.15; Cu 9.15 -0.87 -12.13"}, "run_times": ["relaxations with the learned potential PET-MAD, which propose the guest's sites, 3 runs (108 to 273 atoms): 130 to 877 s each on 16 vCPUs (AMD EPYC, Intel Xeon).", "r²SCAN relaxation, 4 runs (108 to 109 atoms): 79 to 245 s each on 8 vCPUs (AMD EPYC).", "r²SCAN single point, with a search for lower electronic states, in the DFT code (108 atoms): 354 s on 16 vCPUs (AMD EPYC).", "r²SCAN single point, with a search for lower electronic states, in the DFT code, 13 runs (108 to 274 atoms): 29 to 151 s each on one H200.", "PBEsol stresses of the perfect crystal, for its lattice, in the DFT code (1 atoms): 4 s on 16 vCPUs (AMD EPYC).", "PBEsol single point, with a search for lower electronic states, in the DFT code, 2 runs (108 atoms): 319 to 324 s each on 8 vCPUs (AMD EPYC).", "RPBE stresses of the perfect crystal, for its lattice, in the DFT code (1 atoms): 5 s on 16 vCPUs (AMD EPYC).", "RPBE single point, with a search for lower electronic states, in the DFT code, 2 runs (108 atoms): 350 to 466 s each on 8 vCPUs (AMD EPYC).", "r²SCAN relaxation, 10 runs (273 to 274 atoms): 166 to 374 s each on 32 vCPUs (AMD EPYC, Intel Xeon).", "r²SCAN single point, with a search for lower electronic states, in the DFT code (273 atoms): 1,447 s on 32 vCPUs (Intel Xeon).", "PBEsol single point, with a search for lower electronic states, in the DFT code, 5 runs (273 to 274 atoms): 43 to 69 s each on one H200.", "RPBE single point, with a search for lower electronic states, in the DFT code, 5 runs (273 to 274 atoms): 48 to 71 s each on one H200.", "r²SCAN relaxation, 5 runs (273 to 274 atoms): 19 to 31 s each on one H200."]}